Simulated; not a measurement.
{"reaction": "MoF5 + SiH(CH3)3 → MoHF4 + SiF(CH3)3", "what": "Exchange of ligands in the gas: F on Mo changes places with H on the Si of SiH(CH3)3.", "about": "One reaction of two uncharged molecules in the gas. The first is a precursor for atomic layer or chemical vapour deposition, a fragment of one or the product of its earlier exchanges, and the other a co-reactant, etchant, by-product or radical that it may meet. Such reactions run where doses overlap, and are only analogues of those on a surface. The reaction was listed by rule, so the same pair may react faster in another way, and its molecules may never have been made. Each is taken as a monomer, though some, such as BH3 and many of Al's, dimerise. Formulas show which atoms are joined, and no multiple bonds.", "method": {"program": "PySCF 2.15.1, in Gaussian basis sets with density fitting. Elements beyond Kr have scalar-relativistic core potentials, and lighter ones no relativity.", "search": "The learned potential OrbMol-v2 searched each molecule's shapes, conformers and spins. It sought the path from random guesses with the bonds half made, and by drawing the free molecules together, and followed each saddle down on both sides. Isomers of one complex are taken to interconvert freely.", "structures": "The lowest few forms of each molecule and the lowest path's saddles were relaxed in ωB97X-D3(BJ), in def2-TZVP with def2-SVP on C and H. So were that path's intermediates, and the reactants' complex and the deepest one where the potential binds them by over 34 kJ/mol, in one whole spin. That functional also gave the harmonic vibrations (by finite differences), the dipoles, the Mayer bond orders and the Hirshfeld charges, whose free atoms are spherical, spin-restricted Hartree–Fock ones. A structure that is marked as repeated is ωB97X-V's instead, as are its vibrations.", "energies": "Single points on those structures in def2-TZVPD, with no counterpoise correction. ωB97M-V is the main method, and each molecule has the spin that is lowest in it. Open shells are unrestricted, and so is a singlet saddle, pair's complex or molecule with a partly filled d shell, where ωB97X-D3(BJ) finds that lower. Those states were tested for stability only in that functional, from which the others start. The d⁰ molecules of Cr, Ru and Os were tested too, unless a doubt says otherwise, but are taken as open shells only where all four functionals prefer that by 8 kJ/mol or more, since exact exchange favours it. Other singlet molecules are restricted and untested. r²SCAN has no exact exchange, and usually puts barriers too low. Spin–orbit coupling is left out, but for the levels of free O, OH and halogen atoms, which are from separate first-order PBE0 runs in our DFT code.", "CCSD(T)": "On restricted Hartree–Fock orbitals with a frozen core, in def2-TZVPP, plus MP2's change on going to def2-QZVPP. It isn't extrapolated to a complete basis. Transition metals' outer s and p shells, and the d shells of Ga to Br and In to I, are correlated in these valence bases with no counterpoise correction, which overbinds their saddles and complexes (by up to 26 kJ/mol, or 39%, in a few tests in MP2).", "thermal_terms": "Ideal gases at 1 bar, of rigid rotors with unscaled harmonic vibrations, each in one conformer. The entropy of modes under about 100 cm⁻¹ is damped by Grimme's formula. All the methods share these terms.", "rates": "Transition-state theory from the free reactants over each saddle, with Eckart's tunnelling. That is in series with their meeting, as hard spheres 5 Å across, and with the products' parting, by detailed balance with such a meeting (or for a single product, with its falling apart at kT/h). They're forward rates, in the limit of high pressure, with any complex in a steady state. An error of 10 kJ/mol changes one eightfold at 300 °C. The shared entropies' error can be tenfold too, and isn't in the spread."}, "known_errors": ["Against measurements on small molecules, ωB97M-V missed three of our five marks. Its reaction enthalpies are off by 7 kJ/mol on average (8%) in 27 cases with no transition metal, which passed, and by 20 (24%) in 14 with one, which missed. Its 16 rates of abstraction are off threefold on average, which passed. Its 12 other rates are off twentyfold, and their changes between like cases by 106%, which missed. The worst are its only two of transition metals: Ti(NMe2)4 with NH3 is ten million times too slow, for no known reason, and Fe(CO)4 with H2, which changes spin, 20,000 times too fast. Its 20 activation energies are off by 7 kJ/mol (42%), which missed. In that order CCSD(T), which lacks that Ti case, is off by 6%, 16%, elevenfold, eightfold and 21%. Four more cases have no calculated rate. Nearly all the rates are of silanes and germanes, and none is of Mo, W, Ru, Rh or Ir, nor of an exchange between centres, a silylation, an addition to an oxo or a transfer of O.", "In 47 random cases with a rate, most of them small, a separate search from other random starts gave one over ten times higher in 1 (2%), by 300,000 times, and over ten times lower in 2.", "DFT refines only the potential's lowest saddle for a stage, unless that fails. "], "molecules": {"MoF5": {"spin": "doublet", "reacting_bonds": ["Mo–F 1.81 Å, order 0.96"], "charges_e": ["Mo +1.08"], "dipole_D": 0.73, "symmetry_number": 2}, "SiH(CH3)3": {"spin": "singlet", "reacting_bonds": ["Si–H 1.49 Å, order 0.94"], "charges_e": ["Si +0.36"], "dipole_D": 0.64, "symmetry_number": 3}, "MoHF4": {"spin": "doublet", "reacting_bonds": ["Mo–H 1.65 Å, order 0.97"], "charges_e": ["Mo +0.96"], "dipole_D": 0.42, "symmetry_number": 2}, "SiF(CH3)3": {"spin": "singlet", "reacting_bonds": ["Si–F 1.62 Å, order 1.07"], "charges_e": ["Si +0.45"], "dipole_D": 1.9, "symmetry_number": 3}}, "reaction_enthalpy_at_298_K_kJ_mol": {"ωB97M-V": -70.4, "PW6B95-D3(BJ)": -64.9, "PBE0-D3(BJ)": -60.5, "r²SCAN-D4": -53.1, "CCSD(T)": -72.0, "range": "18.9 kJ/mol, 29% of their mean size", "signs": "agree"}, "of_which_zero_point_kJ_mol": -0.2, "reaction_entropy_at_298_K_J_mol_K": -2.3, "ωB97M-V_reaction_free_energy_at_1_bar_kJ_mol": {"100 °C": -69.9, "200 °C": -70.1, "300 °C": -70.4, "400 °C": -70.8}, "paths": [{"whole_spin": "doublet", "tries": 128, "path": "The lowest found. A lower one may exist.", "stages": [{"repeated": "So it was repeated in ωB97X-V, which gave any structure and vibrations here. ", "saddle_between": "the reactants' complex and the products' complex, by descents on the potential, whose saddle is like this one", "imaginary_mode_cm-1": "203i", "enthalpy_over_the_free_reactants_at_298_K_kJ_mol": {"ωB97M-V": 6.0, "PW6B95-D3(BJ)": 3.3, "PBE0-D3(BJ)": 6.8, "r²SCAN-D4": 4.6, "range": "3.5 kJ/mol, of values near zero", "signs": "agree"}, "of_which_zero_point_kJ_mol": 4.0, "entropy_at_298_K_J_mol_K": -182.7, "parting": ["Mo–F 2.00 Å, order 0.48", "Si–H 1.77 Å, order 0.31"], "forming": ["Mo–H 1.76 Å, order 0.62", "Si–F 2.00 Å, order 0.40"], "other_bonds_between_the_two": ["Mo–Si 3.08 Å, order 0.20"], "charge_on_the_first_reactants_atoms_e": -0.19, "spin_on_them": 1.0, "structure_Å": "Mo 0.00 0.00 0.00; F -0.29 1.45 -1.07; F 0.16 0.09 1.80; F -1.83 -0.31 0.23; F 1.86 0.18 -0.12; F -0.05 -0.91 -1.79; C 0.59 -4.04 0.15; H 0.70 -5.04 -0.31; H -0.24 -4.08 0.87; H 1.52 -3.82 0.70; Si 0.28 -2.80 -1.24; H 0.25 -1.73 0.17; C 1.82 -2.74 -2.27; H 2.57 -2.11 -1.77; H 2.24 -3.75 -2.38; H 1.63 -2.31 -3.26; C -1.38 -3.21 -1.96; H -1.51 -4.30 -2.02; H -1.51 -2.77 -2.96; H -2.17 -2.81 -1.31"}], "lowest_complexes_found": [{"what": "the products' complex", "enthalpy_over_the_free_reactants_at_298_K_kJ_mol": {"ωB97M-V": -102.9, "PW6B95-D3(BJ)": -98.1, "PBE0-D3(BJ)": -88.6, "r²SCAN-D4": -85.7, "range": "17.2 kJ/mol, 18% of their mean size", "signs": "agree"}, "entropy_at_298_K_J_mol_K": -157.4, "parting": ["Mo–F 2.32 Å, order 0.20", "Si–H 3.36 Å, order 0.00"], "forming": ["Mo–H 1.66 Å, order 0.96", "Si–F 1.67 Å, order 0.78"], "charge_on_the_first_reactants_atoms_e": -0.22, "spin_on_them": 1.0}, {"what": "the reactants' complex", "enthalpy_over_the_free_reactants_at_298_K_kJ_mol": {"ωB97M-V": -50.3, "PW6B95-D3(BJ)": -54.4, "PBE0-D3(BJ)": -51.9, "r²SCAN-D4": -54.8, "range": "4.5 kJ/mol, 9% of their mean size", "signs": "agree"}, "entropy_at_298_K_J_mol_K": -165.9, "parting": ["Mo–F 1.89 Å, order 0.83", "Si–H 1.54 Å, order 0.58"], "forming": ["Mo–H 1.94 Å, order 0.34", "Si–F 3.20 Å, order 0.00"], "other_bonds_between_the_two": ["Mo–Si 3.21 Å, order 0.20"], "charge_on_the_first_reactants_atoms_e": -0.18, "spin_on_them": 0.99}]}], "rates": {"°C": [100, 200, 300, 400], "log10_rate_constant_cm3_per_molecule_and_s": {"ωB97M-V": [-16.8, -16.5, -16.2, -16.0], "PW6B95-D3(BJ)": [-16.4, -16.2, -16.0, -15.8], "PBE0-D3(BJ)": [-16.9, -16.6, -16.3, -16.1], "r²SCAN-D4": [-16.6, -16.3, -16.1, -15.9], "range": [0.5, 0.4, 0.3, 0.3]}, "ωB97M-V_log10_chance_per_collision": [-7.3, -7.0, -6.8, -6.7], "ωB97M-V_limited_at_300_°C_by": "a saddle", "ωB97M-V_tunnelling_factor_at_the_highest_saddle": [1.0, 1.0, 1.0, 1.0]}, "run_times": ["search over shapes, conformers and spins, with the learned potential OrbMol-v2, 4 runs (6 to 14 atoms): 17 to 21 s each on 4 vCPUs (AMD EPYC, Intel Xeon).", "ωB97X-D3(BJ) relaxations and vibrations, and single points in four functionals, in PySCF, 2 runs (6 atoms): 750 to 1,001 s each on 16 vCPUs (AMD EPYC, Intel Xeon).", "ωB97X-D3(BJ) relaxations and vibrations, and single points in four functionals, in PySCF (14 atoms): 213 s on 4 vCPUs (AMD EPYC).", "ωB97X-D3(BJ) relaxations and vibrations, and single points in four functionals, in PySCF (14 atoms): 220 s on 8 vCPUs (Intel Xeon).", "search for a reaction's path, with the learned potential OrbMol-v2, 2 runs (20 atoms): 438 to 481 s each on 16 vCPUs (Intel Xeon).", "ωB97X-D3(BJ) saddle search and vibrations, and single points in four functionals, in PySCF (20 atoms): 2,005 s on 16 vCPUs (AMD EPYC).", "ωB97X-V saddle search and vibrations, and single points in four functionals, in PySCF (20 atoms): 2,746 s on 32 vCPUs (Intel Xeon).", "ωB97X-D3(BJ) relaxation of a complex, its vibrations, and single points in four functionals, in PySCF, 2 runs (20 atoms): 2,617 to 2,700 s each on 16 vCPUs (AMD EPYC).", "CCSD(T) in a triple-zeta basis, and MP2 in that and a quadruple-zeta one, in PySCF, 2 runs (6 atoms): 1,092 to 2,412 s each on 16 vCPUs (AMD EPYC).", "CCSD(T) in a triple-zeta basis, and MP2 in that and a quadruple-zeta one, in PySCF, 2 runs (14 atoms): 525 to 721 s each on 8 vCPUs (AMD EPYC, Intel Xeon)."]}